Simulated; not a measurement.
{"series": "Selective deposition: Ta(NMe₂)₅ [pentakis(dimethylamido)tantalum] on a layer of each inhibitor on amorphous SiO₂ with 4.1 OH per nm²", "what_changes": "the inhibitor", "about": "These values are gathered from the members' own records, and the series may have further members that aren't given here. A pair of members is compared in the methods that have both. The methods disagree on it if two put it in opposite orders, each by more than any stated margin, and it's otherwise too close to tell if one is within that margin. Signs are counted likewise. A percentage is null where the mean size is within the margin. Agreement between methods doesn't show that they're right.", "quantities": [{"quantity": "the whole precursor's adsorption energy on the full layer, in eV", "methods_and_checks": ["Plane-wave PAW DFT on slabs in the DFT code. Learned potentials proposed the structures, r²SCAN+rVV10 converged them, and any other method is a single point on those. Energies have no zero-point terms. Each member has the fastest of its searched reactions, by transition-state theory at 250 °C and 10 Pa, so the sort can change along the series. A product can fall back until its by-product leaves, or until a further step uses it up, which is assumed to take a second. An H atom that splits off an arriving molecule on a metal is assumed not to return. The layer is one packing in a small periodic cell, on an ideal slab, and a missing molecule repeats in every cell. A real layer has a range of gaps, and boundaries and dirt, and can spread aside to make room. A co-reactant can also change it, as by hydrolysing a silane's remaining ligands. So these numbers don't say whether a real film grows. No barrier in a layer has been checked against a measurement. Forty cases on layers were searched again, from another seed and with twice the effort. In r²SCAN+rVV10, 76 bound states moved by 0.06 eV on average (5% of the binding), and three were lower by 0.2 to 0.9 eV. 126 reactions' tops moved by 0.15 eV (13% of their mean distance from the gas's level): 12 were lower by 0.2 to 1.3 eV, and 14 higher by 0.2 to 1.0. So the fastest rate at 250 °C moved over a hundredfold on 17 of 75 faces. Both searches share their potentials and their rules for sites, and can miss the same path. These are calculated steps on ideal slabs, and no forecast of whether or where a film grows, even where the methods agree. A rule that we built on such steps called 22 of 50 published cases of selective deposition rightly (44%), where always saying “no selectivity” gets 25."], "members": [{"member": "AcOH [acetic acid]", "r²SCAN+rVV10": -0.79, "rev-vdW-DF2": -0.59, "optB88-vdW": -1.04, "HSE06-D3(BJ)": -0.7, "ωB97M-V": -0.9}, {"member": "SiMe₂(NMe₂)₂ [bis(dimethylamino)dimethylsilane]", "r²SCAN+rVV10": -0.82, "rev-vdW-DF2": -0.76, "optB88-vdW": -1.15, "HSE06-D3(BJ)": -0.88, "ωB97M-V": -0.91}, {"member": "SiMe₃(NMe₂) [(dimethylamino)trimethylsilane]", "r²SCAN+rVV10": -0.66, "rev-vdW-DF2": -0.59, "optB88-vdW": -0.94, "HSE06-D3(BJ)": -0.72, "ωB97M-V": -0.76}], "agreement": {"margin": 0.1, "all methods": {"on_each_member's_sign": {"agree": 3, "disagree": 0}, "on_each_pair's_order": {"agree": 1, "disagree": 0, "too_close_to_tell": 2}}, "rev-vdW-DF2 against r²SCAN+rVV10": {"on_each_member's_sign": {"agree": 3, "disagree": 0}, "on_each_pair's_order": {"agree": 1, "disagree": 0, "too_close_to_tell": 2}, "mean_difference": 0.11, "mean_absolute_difference_as_percent_of_the_mean_size": 14.5, "mean_absolute_difference_in_changes_between_members_as_percent_of_their_mean_size": 87.5}, "optB88-vdW against r²SCAN+rVV10": {"on_each_member's_sign": {"agree": 3, "disagree": 0}, "on_each_pair's_order": {"agree": 1, "disagree": 0, "too_close_to_tell": 2}, "mean_difference": -0.287, "mean_absolute_difference_as_percent_of_the_mean_size": 37.9, "mean_absolute_difference_in_changes_between_members_as_percent_of_their_mean_size": 50.0}, "HSE06-D3(BJ) against r²SCAN+rVV10": {"on_each_member's_sign": {"agree": 3, "disagree": 0}, "on_each_pair's_order": {"agree": 1, "disagree": 0, "too_close_to_tell": 2}, "mean_difference": -0.01, "mean_absolute_difference_as_percent_of_the_mean_size": 9.3, "mean_absolute_difference_in_changes_between_members_as_percent_of_their_mean_size": 93.8}, "ωB97M-V against r²SCAN+rVV10": {"on_each_member's_sign": {"agree": 3, "disagree": 0}, "on_each_pair's_order": {"agree": 2, "disagree": 0, "too_close_to_tell": 1}, "mean_difference": -0.1, "mean_absolute_difference_as_percent_of_the_mean_size": 13.2, "mean_absolute_difference_in_changes_between_members_as_percent_of_their_mean_size": 12.5}}}, {"quantity": "the energy of the fastest reaction's top on the full layer, from the reactants, in eV", "methods_and_checks": ["Plane-wave PAW DFT on slabs in the DFT code. Learned potentials proposed the structures, r²SCAN+rVV10 converged them, and any other method is a single point on those. Energies have no zero-point terms. Each member has the fastest of its searched reactions, by transition-state theory at 250 °C and 10 Pa, so the sort can change along the series. A product can fall back until its by-product leaves, or until a further step uses it up, which is assumed to take a second. An H atom that splits off an arriving molecule on a metal is assumed not to return. The layer is one packing in a small periodic cell, on an ideal slab, and a missing molecule repeats in every cell. A real layer has a range of gaps, and boundaries and dirt, and can spread aside to make room. A co-reactant can also change it, as by hydrolysing a silane's remaining ligands. So these numbers don't say whether a real film grows. No barrier in a layer has been checked against a measurement. Forty cases on layers were searched again, from another seed and with twice the effort. In r²SCAN+rVV10, 76 bound states moved by 0.06 eV on average (5% of the binding), and three were lower by 0.2 to 0.9 eV. 126 reactions' tops moved by 0.15 eV (13% of their mean distance from the gas's level): 12 were lower by 0.2 to 1.3 eV, and 14 higher by 0.2 to 1.0. So the fastest rate at 250 °C moved over a hundredfold on 17 of 75 faces. Both searches share their potentials and their rules for sites, and can miss the same path. These are calculated steps on ideal slabs, and no forecast of whether or where a film grows, even where the methods agree. A rule that we built on such steps called 22 of 50 published cases of selective deposition rightly (44%), where always saying “no selectivity” gets 25."], "members": [{"member": "AcOH [acetic acid]", "note": "O–H* + Ta(NMe₂)₅ → O–Ta(NMe₂)₄* + HNMe₂.", "r²SCAN+rVV10": 0.6, "rev-vdW-DF2": 0.91, "optB88-vdW": 0.37, "HSE06-D3(BJ)": 0.94, "ωB97M-V": 0.43}, {"member": "SiMe₂(NMe₂)₂ [bis(dimethylamino)dimethylsilane]", "note": "O–H* + Ta(NMe₂)₅ → O–Ta(NMe₂)₄* + HNMe₂.", "r²SCAN+rVV10": 0.29, "rev-vdW-DF2": 0.61, "optB88-vdW": 0.09, "HSE06-D3(BJ)": 0.49, "ωB97M-V": 0.03}, {"member": "SiMe₃(NMe₂) [(dimethylamino)trimethylsilane]", "note": "O–H* + Ta(NMe₂)₅ → O–Ta(NMe₂)₄* + HNMe₂.", "r²SCAN+rVV10": 2.43, "rev-vdW-DF2": 2.79, "optB88-vdW": 2.22, "HSE06-D3(BJ)": 2.59, "ωB97M-V": 2.03}], "agreement": {"margin": 0.1, "all methods": {"on_each_member's_sign": {"agree": 2, "disagree": 0, "too_close_to_tell": 1}, "on_each_pair's_order": {"agree": 3, "disagree": 0}}, "rev-vdW-DF2 against r²SCAN+rVV10": {"on_each_member's_sign": {"agree": 3, "disagree": 0}, "on_each_pair's_order": {"agree": 3, "disagree": 0}, "mean_difference": 0.33, "mean_absolute_difference_as_percent_of_the_mean_size": 29.8, "mean_absolute_difference_in_changes_between_members_as_percent_of_their_mean_size": 2.3}, "optB88-vdW against r²SCAN+rVV10": {"on_each_member's_sign": {"agree": 2, "disagree": 0, "too_close_to_tell": 1}, "on_each_pair's_order": {"agree": 3, "disagree": 0}, "mean_difference": -0.213, "mean_absolute_difference_as_percent_of_the_mean_size": 19.3, "mean_absolute_difference_in_changes_between_members_as_percent_of_their_mean_size": 1.4}, "HSE06-D3(BJ) against r²SCAN+rVV10": {"on_each_member's_sign": {"agree": 3, "disagree": 0}, "on_each_pair's_order": {"agree": 3, "disagree": 0}, "mean_difference": 0.233, "mean_absolute_difference_as_percent_of_the_mean_size": 21.1, "mean_absolute_difference_in_changes_between_members_as_percent_of_their_mean_size": 8.4}, "ωB97M-V against r²SCAN+rVV10": {"on_each_member's_sign": {"agree": 2, "disagree": 0, "too_close_to_tell": 1}, "on_each_pair's_order": {"agree": 3, "disagree": 0}, "mean_difference": -0.277, "mean_absolute_difference_as_percent_of_the_mean_size": 25.0, "mean_absolute_difference_in_changes_between_members_as_percent_of_their_mean_size": 10.7}}}, {"quantity": "the whole precursor's adsorption energy on the layer with one molecule missing, in eV", "methods_and_checks": ["Plane-wave PAW DFT on slabs in the DFT code. Learned potentials proposed the structures, r²SCAN+rVV10 converged them, and any other method is a single point on those. Energies have no zero-point terms. Each member has the fastest of its searched reactions, by transition-state theory at 250 °C and 10 Pa, so the sort can change along the series. A product can fall back until its by-product leaves, or until a further step uses it up, which is assumed to take a second. An H atom that splits off an arriving molecule on a metal is assumed not to return. The layer is one packing in a small periodic cell, on an ideal slab, and a missing molecule repeats in every cell. A real layer has a range of gaps, and boundaries and dirt, and can spread aside to make room. A co-reactant can also change it, as by hydrolysing a silane's remaining ligands. So these numbers don't say whether a real film grows. No barrier in a layer has been checked against a measurement. Forty cases on layers were searched again, from another seed and with twice the effort. In r²SCAN+rVV10, 76 bound states moved by 0.06 eV on average (5% of the binding), and three were lower by 0.2 to 0.9 eV. 126 reactions' tops moved by 0.15 eV (13% of their mean distance from the gas's level): 12 were lower by 0.2 to 1.3 eV, and 14 higher by 0.2 to 1.0. So the fastest rate at 250 °C moved over a hundredfold on 17 of 75 faces. Both searches share their potentials and their rules for sites, and can miss the same path. These are calculated steps on ideal slabs, and no forecast of whether or where a film grows, even where the methods agree. A rule that we built on such steps called 22 of 50 published cases of selective deposition rightly (44%), where always saying “no selectivity” gets 25."], "members": [{"member": "AcOH [acetic acid]", "r²SCAN+rVV10": -0.81, "rev-vdW-DF2": -0.72, "optB88-vdW": -1.13, "HSE06-D3(BJ)": -0.89, "ωB97M-V": -0.9}, {"member": "SiMe₂(NMe₂)₂ [bis(dimethylamino)dimethylsilane]", "r²SCAN+rVV10": -0.85, "rev-vdW-DF2": -0.79, "optB88-vdW": -1.21, "HSE06-D3(BJ)": -0.96, "ωB97M-V": -0.97}, {"member": "SiMe₃(NMe₂) [(dimethylamino)trimethylsilane]", "r²SCAN+rVV10": -0.7, "rev-vdW-DF2": -0.61, "optB88-vdW": -1.0, "HSE06-D3(BJ)": -0.79, "ωB97M-V": -0.82}], "agreement": {"margin": 0.1, "all methods": {"on_each_member's_sign": {"agree": 3, "disagree": 0}, "on_each_pair's_order": {"agree": 1, "disagree": 0, "too_close_to_tell": 2}}, "rev-vdW-DF2 against r²SCAN+rVV10": {"on_each_member's_sign": {"agree": 3, "disagree": 0}, "on_each_pair's_order": {"agree": 2, "disagree": 0, "too_close_to_tell": 1}, "mean_difference": 0.08, "mean_absolute_difference_as_percent_of_the_mean_size": 10.2, "mean_absolute_difference_in_changes_between_members_as_percent_of_their_mean_size": 20.0}, "optB88-vdW against r²SCAN+rVV10": {"on_each_member's_sign": {"agree": 3, "disagree": 0}, "on_each_pair's_order": {"agree": 2, "disagree": 0, "too_close_to_tell": 1}, "mean_difference": -0.327, "mean_absolute_difference_as_percent_of_the_mean_size": 41.5, "mean_absolute_difference_in_changes_between_members_as_percent_of_their_mean_size": 40.0}, "HSE06-D3(BJ) against r²SCAN+rVV10": {"on_each_member's_sign": {"agree": 3, "disagree": 0}, "on_each_pair's_order": {"agree": 1, "disagree": 0, "too_close_to_tell": 2}, "mean_difference": -0.0933, "mean_absolute_difference_as_percent_of_the_mean_size": 11.9, "mean_absolute_difference_in_changes_between_members_as_percent_of_their_mean_size": 20.0}, "ωB97M-V against r²SCAN+rVV10": {"on_each_member's_sign": {"agree": 3, "disagree": 0}, "on_each_pair's_order": {"agree": 1, "disagree": 0, "too_close_to_tell": 2}, "mean_difference": -0.11, "mean_absolute_difference_as_percent_of_the_mean_size": 14.0, "mean_absolute_difference_in_changes_between_members_as_percent_of_their_mean_size": 20.0}}}, {"quantity": "the energy of the fastest reaction's top on the layer with one molecule missing, from the reactants, in eV", "methods_and_checks": ["Plane-wave PAW DFT on slabs in the DFT code. Learned potentials proposed the structures, r²SCAN+rVV10 converged them, and any other method is a single point on those. Energies have no zero-point terms. Each member has the fastest of its searched reactions, by transition-state theory at 250 °C and 10 Pa, so the sort can change along the series. A product can fall back until its by-product leaves, or until a further step uses it up, which is assumed to take a second. An H atom that splits off an arriving molecule on a metal is assumed not to return. The layer is one packing in a small periodic cell, on an ideal slab, and a missing molecule repeats in every cell. A real layer has a range of gaps, and boundaries and dirt, and can spread aside to make room. A co-reactant can also change it, as by hydrolysing a silane's remaining ligands. So these numbers don't say whether a real film grows. No barrier in a layer has been checked against a measurement. Forty cases on layers were searched again, from another seed and with twice the effort. In r²SCAN+rVV10, 76 bound states moved by 0.06 eV on average (5% of the binding), and three were lower by 0.2 to 0.9 eV. 126 reactions' tops moved by 0.15 eV (13% of their mean distance from the gas's level): 12 were lower by 0.2 to 1.3 eV, and 14 higher by 0.2 to 1.0. So the fastest rate at 250 °C moved over a hundredfold on 17 of 75 faces. Both searches share their potentials and their rules for sites, and can miss the same path. These are calculated steps on ideal slabs, and no forecast of whether or where a film grows, even where the methods agree. A rule that we built on such steps called 22 of 50 published cases of selective deposition rightly (44%), where always saying “no selectivity” gets 25."], "members": [{"member": "AcOH [acetic acid]", "note": "O–H* + Ta(NMe₂)₅ → O–Ta(NMe₂)₄* + HNMe₂. Its top is a constrained structure, and no saddle.", "r²SCAN+rVV10": -0.53, "rev-vdW-DF2": -0.37, "optB88-vdW": -0.9, "HSE06-D3(BJ)": -0.4, "ωB97M-V": -0.63}, {"member": "SiMe₂(NMe₂)₂ [bis(dimethylamino)dimethylsilane]", "note": "O–H* + Ta(NMe₂)₅ → O–Ta(NMe₂)₄* + HNMe₂.", "r²SCAN+rVV10": -0.39, "rev-vdW-DF2": -0.27, "optB88-vdW": -0.78, "HSE06-D3(BJ)": -0.48, "ωB97M-V": -0.51}, {"member": "SiMe₃(NMe₂) [(dimethylamino)trimethylsilane]", "note": "O–H* + Ta(NMe₂)₅ → O–Ta(NMe₂)₄* + HNMe₂.", "r²SCAN+rVV10": -0.12, "rev-vdW-DF2": 0.07, "optB88-vdW": -0.44, "HSE06-D3(BJ)": -0.1, "ωB97M-V": -0.27}], "agreement": {"margin": 0.1, "all methods": {"on_each_member's_sign": {"agree": 2, "disagree": 0, "too_close_to_tell": 1}, "on_each_pair's_order": {"agree": 2, "disagree": 0, "too_close_to_tell": 1}}, "rev-vdW-DF2 against r²SCAN+rVV10": {"on_each_member's_sign": {"agree": 2, "disagree": 0, "too_close_to_tell": 1}, "on_each_pair's_order": {"agree": 2, "disagree": 0, "too_close_to_tell": 1}, "mean_difference": 0.157, "mean_absolute_difference_as_percent_of_the_mean_size": 45.2, "mean_absolute_difference_in_changes_between_members_as_percent_of_their_mean_size": 17.1}, "optB88-vdW against r²SCAN+rVV10": {"on_each_member's_sign": {"agree": 3, "disagree": 0}, "on_each_pair's_order": {"agree": 3, "disagree": 0}, "mean_difference": -0.36, "mean_absolute_difference_as_percent_of_the_mean_size": 103.8, "mean_absolute_difference_in_changes_between_members_as_percent_of_their_mean_size": 17.1}, "HSE06-D3(BJ) against r²SCAN+rVV10": {"on_each_member's_sign": {"agree": 2, "disagree": 0, "too_close_to_tell": 1}, "on_each_pair's_order": {"agree": 2, "disagree": 0, "too_close_to_tell": 1}, "mean_difference": 0.02, "mean_absolute_difference_as_percent_of_the_mean_size": 23.1, "mean_absolute_difference_in_changes_between_members_as_percent_of_their_mean_size": 53.7}, "ωB97M-V against r²SCAN+rVV10": {"on_each_member's_sign": {"agree": 3, "disagree": 0}, "on_each_pair's_order": {"agree": 3, "disagree": 0}, "mean_difference": -0.123, "mean_absolute_difference_as_percent_of_the_mean_size": 35.6, "mean_absolute_difference_in_changes_between_members_as_percent_of_their_mean_size": 12.2}}}]}